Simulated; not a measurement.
{"step": "CH2* → CH* + H*", "face": "Al₃Ti(110)", "method": "r²SCAN+rVV10 single points in two plane-wave PAW programs, our DFT code and VASP 6.6.1 (at 600 eV, mostly on its GW or hard potentials, with real-space projectors and from a rough start in RPBE), on a saddle and the minima on its two sides, as rev-vdW-DF2 made them from a learned potential's path. They share the slab of 84 atoms, the k-mesh and the smearing. Both values are without spin, so that they can be compared. rev-vdW-DF2 found no moment at the saddle, though r²SCAN may have a lower, magnetic state. The minima needn't be the lowest states of the reactants and products, and a star marks what is adsorbed. This tests the programs, and says nothing of the functional's own error.", "bonded": {"before": "C to 2 Al and 1 Ti", "top": "C to 2 Al and 1 Ti; H to 1 Al and 1 Ti", "after": "C to 2 Al and 1 Ti; H to 2 Al and 1 Ti"}, "top_above_the_minimum_before_it_eV": {"our DFT code": 0.684, "VASP": 0.679, "difference": "0.005 eV, 0.7% of their mean size"}, "top_above_the_minimum_after_it_eV": {"our DFT code": 0.307, "VASP": 0.308, "difference": "0.001 eV, 0.3% of their mean size"}, "run_times": ["r²SCAN+rVV10 single point on a slab in our DFT code, with a search for lower electronic states, 3 runs (87 atoms): 88 to 253 s each on 16 vCPUs (AMD EPYC, Intel Xeon)."]}